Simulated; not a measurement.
{"formula": "Ca2Ti7O16", "space_group": "R-3", "property": "a calculation that gave no result", "of": {"calculation": "a search for hops corrected in HSE06", "settings": {"ion": "O", "by": "vacancy", "directions": 1}}, "method": {"name": "a search for hops corrected in HSE06, for the crystal as relaxed in r²SCAN", "program": "dft"}, "notes": ["The remaining notes are on the crystal's structure and ground state.", "The gap in r²SCAN is typically 20 to 30% too narrow, by our tests."], "structure": {"cell": {"a": 6.033, "c": 24.752}, "sites": [["Ca", "6c", 0, 0, 0.3327], ["Ti", "3a", 0, 0, 0], ["Ti", "18f", 0.0006, 0.3767, 0.1157], ["O", "6c", 0, 0, 0.2341], ["O", "6c", 0, 0, 0.428], ["O", "18f", 0.0087, 0.7285, 0.9573], ["O", "18f", 0.0186, 0.7327, 0.1367]], "relaxed_in": "r²SCAN", "starting_structure": "a guess, made by putting other elements into another crystal's structure, and relaxing or resizing it with learned potentials"}, "ground_state": {"method": "r²SCAN", "program": "dft", "energy_above_hull_meV_per_atom": 43, "magnetic_order": "none"}, "notes_on_the_results": {"notes": ["No barrier is given for O by vacancies, since HSE06's saddle wasn't reached in 10 steps. The search ran in the learned potential PET-MAD, in a supercell of 100 atoms that repeats every 10.8 Å, with the crystal's lattice held. The vacancy is made by removing O²⁻, against a uniform background charge. The lattice is r²SCAN's, and HSE06's own could give another barrier. r²SCAN ran first, and gave no figure that counts. In that method, DFT's saddle wasn't reached in 10 steps from the potential's. As the potential relaxes it in this supercell, without DFT, the vacancy is lowest at O2. It is 0.89 eV higher at O4, 1.55 eV higher at O3 and 1.69 eV higher at O1. In HSE06, O2 is the lowest, and O4 is 1.06 eV higher. Energies are counted from the vacancy's lowest form, and the potential's values, in the same supercell, are in brackets. Those values and all of the potential's other figures below come from structures that the potential relaxed and DFT didn't. The vacancy's hops calculated in HSE06 are one from O4 to O4, of 2.46 Å, with its saddle at 1.34 eV (1.26); one from O2 to O4, of 2.37 Å, at 2.21 eV (0.95). DFT's steps broke off before they had settled the saddle at 2.21 eV, so that energy is only the last step's, and is no result. The potential's own energies, on structures that it relaxed and DFT didn't, give 1.26 eV in this supercell. Taken as they stand, DFT's give a path in the ab plane at 2.21 eV. That figure comes from a run that broke down, so it is no result. In the supercell the potential has 1.26 eV for the saddle that limits its own easiest path, and on the same structures, with no atom moved, a second potential, PET-OMat, has 1.25 eV."]}, "run_times": {"this_calculation": ["HSE06 single point, 18 runs: from 13 s (25 atoms, 25 k-points) to 76 s (99 atoms, 1 k-point, charged cell) on 16 vCPUs (AMD EPYC), summing to 19 min.", "r²SCAN single point, 19 runs: from 8 s (25 atoms, 25 k-points) to 35 s (99 atoms, 1 k-point, charged cell) on 4 vCPUs (AMD EPYC), summing to 9.1 min.", "The learned potential PET-MAD, relaxations and nudged elastic bands for a vacancy's hops, then single points of the smaller cell in PET-OMat (99 atoms, at least 8 paths, minima and saddles relaxed again with 199 atoms): 51 min on 16 vCPUs (AMD EPYC).", "The learned potential PET-MAD, finite-difference Hessian to precondition DFT's steps, 4 runs (99 atoms): 2.1 to 2.6 min each on 4 vCPUs (AMD EPYC), summing to 9.1 min.", "Together these used 20 vCPU-hours."]}}